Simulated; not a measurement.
{"material": "I4/mmm Bi₂O₂Se(112) on P6₃/mmc WSe₂(0001)", "family": "junctions of semiconductors and insulators", "design": {"substrate": "WSe2", "film": "Bi2O2Se", "fit": 1}, "method": "One abrupt interface between two stoichiometric slabs in vacuum, at 0 K, with the film strained to the substrate. Indices are on the axes of each space group's standard setting. Each crystal was relaxed beforehand in r²SCAN+rVV10 in VASP. The learned potential PET-MAD ranked its faces and endings, and with D3 chose the arrangement, and but for magnetic metals and some other magnets set the film's thinning and inner displacements and each slab's far face, which DFT holds as they are. r²SCAN+rVV10 in our DFT code (PAW, 480 eV, dipole correction) relaxed up to 6 Å on each side of the interface, and the same atoms of each slab alone, for up to three pairs of endings. The values are those of the pair with the highest work of separation less the cost of its two cuts, which is the potential's less what the bare slabs gain in DFT. Band edges are those of the unstrained bulk crystals in HSE06, plus any spin–orbit shift, lined up by the atoms' potentials in each slab's middle, and followed to the interface along any field there. The spin–orbit shifts of Bi₂O₂Se are HSE06's own, on that build. They're how far the whole zone's edges move, against the mean potential, when the coupling is turned on. The spin–orbit shifts of WSe₂ are from r²SCAN in VASP.", "check_against_measurements": {"summary": "The valence offsets were compared with published measurements on 103 pairs, whatever face was measured, and the conduction offsets on 40, many of them derived from measured gaps. They were 0.91 and 0.93 eV off (root mean square). Half of the valence offsets were within 0.38 eV, but 19 missed by over 1 eV, and the worst by 3.9 eV. Sorted afterwards, those with a face that is said to be made neutral by a partly filled plane, or with a warning of a field, did no better than predicting no change, and those with a gap of over 6 eV were about 1.2 eV off. The work and the dipole are unchecked. About a fifth of the library was added after this comparison: most of its magnets, ordered alloys and semimetals, every crystal of over 24 atoms, and those with Pr, Nd or a noble gas.", "properties": {"valence offset": {"bar": "missed, with a mean error in a change of 0.92 eV, against a bar of 0.35 and 1.76 for predicting no change", "least_change_taken_as_resolved": "0.95 eV"}, "conduction offset": {"bar": "missed, with a mean error in a change of 0.70 eV, against a bar of 0.35 and 1.42 for predicting no change", "least_change_taken_as_resolved": "0.95 eV"}}}, "known_limit": "Our DFT code often warns that a k-mesh, which is shifted off Γ, lacks the crystal's symmetry. For 107 bulk crystals with that warning, the HSE06 gaps were within 0.1 eV of VASP's. Its effect on the slabs is untested.", "warnings": ["Nothing tests how far the two crystals would react in time, or whether this interface could be grown. Other faces, endings or oxygen contents can give very different values."], "caution": "Some of these results are doubtful; see the notes after them.", "substrate": {"formula": "WSe2", "space_group": "P6_3/mmc", "lattice_lengths_A": [3.299, 3.299, 13.083], "face": "(0001)", "cells_in_the_ending": 1, "outer_planes_before_relaxing": "Se, W at 1.7 Å", "on_the_relaxed_bare_face": "each element's outermost atom lies at a depth of 0.0 Å for Se and 1.7 Å for W", "hse06_gap_eV": 1.4, "r2scan_rvv10_gap_without_spin_orbit_coupling_eV": 1.12, "spin_orbit_coupling_included": true, "bare_ionisation_energy_eV": 5.12, "bare_electron_affinity_eV": 3.72}, "film": {"formula": "Bi2O2Se", "space_group": "I4/mmm", "lattice_lengths_A": [3.884, 3.884, 12.224], "face": "(112)", "cells_in_the_ending": 1, "outer_planes_before_relaxing": "Bi, O₂Se at 0.7 Å, Bi at 1.5 Å, Bi at 2.5 Å", "on_the_relaxed_bare_face": "each element's outermost atom lies at a depth of 0.0 Å for Bi, 0.3 Å for O and 0.4 Å for Se", "note": "The lattice lengths are the unstrained crystal's, and the bare levels the strained film's.", "hse06_gap_eV": 0.86, "r2scan_rvv10_gap_without_spin_orbit_coupling_eV": 0.85, "spin_orbit_coupling_included": true, "bare_ionisation_energy_eV": 5.31, "bare_electron_affinity_eV": 4.45}, "fit": "1 cell of Bi₂O₂Se(112) on 4 of WSe₂(0001), with [1-10] along [1-100], in 37.7 Å² and 93 atoms; the film is strained by +4.0% and −1.5% in the plane and −0.6% along its normal", "values": {"valence_offset_eV": -0.17, "conduction_offset_eV": -0.71, "work_of_separation_J_per_m2": 0.37, "shortest_distance_across_A": 3.36, "interface_dipole_eV": 0.02, "alignment": "staggered (type II), with the lower conduction edge in Bi₂O₂Se and the higher valence edge in WSe₂"}, "standard_errors": {}, "definitions": {"valence_offset_eV": "The film's valence edge less the substrate's.", "conduction_offset_eV": "The film's conduction edge less the substrate's.", "work_of_separation_J_per_m2": "The energy to part the interface into two relaxed slabs, with the film still strained.", "shortest_distance_across_A": "The shortest distance between an atom of the substrate and one of the film.", "interface_dipole_eV": "How far joining raises the film's levels against the substrate's, from where a common vacuum level puts them."}, "search": ["the learned potential PET-MAD, with D3's dispersion, relaxed 32 placings, and has a work of separation of 0.41 J/m² for this one", "WSe₂ ends, before relaxing and in one cell of its face, in Se, W at 1.7 Å", "Bi₂O₂Se ends, before relaxing and in one cell of its face, in Bi, O₂Se at 0.7 Å, Bi at 1.5 Å, Bi at 2.5 Å"], "other_endings": [], "bonding": "shortest distance across 3.36 Å (Bi–Se, the film's atom first); contacts within 1.17 times their covalent radii and 0.7 Å of both atoms' shortest: none", "structure": {"cell_A": [[0.0, 5.715, 0.0], [-6.599, 0.0, 0.0], [0.0, 0.0, 60.48]], "symbols": "Se W Se Se W Se Se W Se Se W Se Se W Se Se W Se Se W Se Se W Se Se W Se Se W Se Se W Se Se W Se Se W Se Se W Se Se W Se Se W Se Bi O O Se Bi Bi O O Se Bi Bi O O Se Bi Bi O O Se Bi Bi O O Se Bi Bi O O Se Bi Bi O O Se Bi Bi O O Se Bi Bi O O Se Bi", "substrate_atoms": 48, "positions_from_the_learned_potential_A": [[-1.64, 0.95, 6.96], [-3.3, 1.9, 8.63], [-1.65, 0.95, 10.29], [-3.3, 1.9, 13.6], [-1.65, 0.95, 15.27], [-3.3, 1.9, 16.94], [-1.65, 0.95, 20.15], [-3.3, 1.9, 21.81], [-1.65, 0.95, 23.48], [-3.21, 1.87, 26.79], [-1.56, 0.93, 28.45], [-3.2, 1.88, 30.12], [-3.29, 3.8, 6.96], [-4.95, 4.76, 8.63], [-3.3, 3.8, 10.29], [-4.95, 4.76, 13.6], [-3.3, 3.81, 15.27], [-4.95, 4.76, 16.94], [-3.3, 3.81, 20.15], [-4.95, 4.76, 21.81], [-3.3, 3.81, 23.48], [-4.86, 4.74, 26.8], [-3.21, 3.78, 28.45], [-4.87, 4.73, 30.11], [-4.94, 0.95, 6.96], [-6.59, 1.9, 8.63], [-4.95, 0.95, 10.29], [-0.0, 1.9, 13.6], [-4.95, 0.95, 15.27], [-0.0, 1.9, 16.94], [-4.95, 0.95, 20.15], [-0.0, 1.9, 21.81], [-4.95, 0.95, 23.48], [-6.51, 1.87, 26.79], [-4.86, 0.93, 28.46], [-6.51, 1.87, 30.13], [-6.59, 3.8, 6.96], [-1.65, 4.76, 8.63], [-6.59, 3.8, 10.29], [-1.65, 4.76, 13.6], [-0.0, 3.81, 15.27], [-1.65, 4.76, 16.94], [-0.0, 3.81, 20.15], [-1.65, 4.76, 21.81], [-0.0, 3.81, 23.48], [-1.56, 4.73, 26.79], [-6.51, 3.77, 28.45], [-1.56, 4.73, 30.1], [-3.68, 4.31, 53.52], [-5.37, 5.64, 53.21], [-5.37, 2.98, 53.21], [-2.3, 1.45, 53.16], [-0.4, 4.31, 52.51], [-4.84, 1.45, 51.7], [-0.03, 2.93, 50.8], [-0.03, 5.69, 50.79], [-3.31, 4.3, 50.82], [-1.64, 1.46, 50.08], [-6.01, 4.31, 49.04], [-1.11, 0.03, 48.3], [-1.11, 2.88, 48.29], [-4.41, 1.45, 48.3], [-2.79, 4.33, 47.54], [-0.52, 1.45, 46.55], [-2.21, 2.89, 45.8], [-2.22, 0.02, 45.8], [-5.52, 4.31, 45.81], [-3.9, 1.47, 45.05], [-1.63, 4.31, 44.06], [-3.32, 0.03, 43.31], [-3.32, 2.88, 43.31], [-0.03, 1.45, 43.32], [-5.01, 4.33, 42.56], [-2.74, 1.45, 41.57], [-4.43, 2.89, 40.82], [-4.43, 0.02, 40.82], [-1.14, 4.31, 40.83], [-6.11, 1.47, 40.07], [-3.85, 4.31, 39.08], [-5.54, 0.03, 38.33], [-5.54, 2.88, 38.33], [-2.24, 1.45, 38.34], [-0.58, 4.33, 37.61], [-4.97, 1.46, 36.5], [-0.0, 2.93, 35.82], [-0.01, 5.7, 35.83], [-3.35, 4.3, 35.85], [-1.77, 1.5, 34.95], [-6.24, 4.33, 34.1], [-1.27, 5.68, 33.42], [-1.28, 3.0, 33.41], [-4.39, 1.44, 33.5], [-2.96, 4.36, 33.11]], "relaxed_positions_A": [[-1.64, 0.95, 6.96], [-3.3, 1.9, 8.63], [-1.65, 0.95, 10.29], [-3.3, 1.9, 13.6], [-1.65, 0.95, 15.27], [-3.3, 1.9, 16.94], [-1.65, 0.95, 20.15], [-3.3, 1.9, 21.81], [-1.65, 0.95, 23.48], [-3.22, 1.88, 26.77], [-1.56, 0.94, 28.43], [-3.21, 1.88, 30.11], [-3.29, 3.8, 6.96], [-4.95, 4.76, 8.63], [-3.3, 3.8, 10.29], [-4.95, 4.76, 13.6], [-3.3, 3.81, 15.27], [-4.95, 4.76, 16.94], [-3.3, 3.81, 20.15], [-4.95, 4.76, 21.81], [-3.3, 3.81, 23.48], [-4.87, 4.74, 26.77], [-3.22, 3.78, 28.43], [-4.88, 4.74, 30.1], [-4.94, 0.95, 6.96], [-6.59, 1.9, 8.63], [-4.95, 0.95, 10.29], [0.0, 1.9, 13.6], [-4.95, 0.95, 15.27], [0.0, 1.9, 16.94], [-4.95, 0.95, 20.15], [0.0, 1.9, 21.81], [-4.95, 0.95, 23.48], [-6.51, 1.88, 26.76], [-4.87, 0.94, 28.44], [-6.52, 1.88, 30.12], [-6.59, 3.8, 6.96], [-1.65, 4.76, 8.63], [-6.59, 3.8, 10.29], [-1.65, 4.76, 13.6], [0.0, 3.81, 15.27], [-1.65, 4.76, 16.94], [0.0, 3.81, 20.15], [-1.65, 4.76, 21.81], [0.0, 3.81, 23.48], [-1.57, 4.74, 26.77], [-6.52, 3.77, 28.43], [-1.56, 4.74, 30.09], [-3.69, 4.31, 53.52], [-5.38, 5.65, 53.22], [-5.38, 2.98, 53.22], [-2.31, 1.45, 53.16], [-0.41, 4.31, 52.52], [-4.85, 1.46, 51.7], [-0.04, 2.93, 50.8], [-0.04, 5.69, 50.8], [-3.31, 4.31, 50.82], [-1.64, 1.46, 50.09], [-6.02, 4.31, 49.05], [-1.11, 0.03, 48.3], [-1.11, 2.88, 48.3], [-4.42, 1.45, 48.31], [-2.8, 4.33, 47.55], [-0.53, 1.45, 46.56], [-2.22, 2.89, 45.81], [-2.22, 0.02, 45.81], [-5.52, 4.31, 45.82], [-3.91, 1.47, 45.06], [-1.64, 4.31, 44.07], [-3.33, 0.03, 43.32], [-3.33, 2.88, 43.32], [-0.03, 1.45, 43.33], [-5.01, 4.33, 42.57], [-2.75, 1.45, 41.58], [-4.44, 2.89, 40.83], [-4.44, 0.02, 40.83], [-1.14, 4.31, 40.83], [-6.12, 1.47, 40.08], [-3.86, 4.31, 39.09], [-5.55, 0.03, 38.34], [-5.55, 2.88, 38.34], [-2.25, 1.45, 38.34], [-0.58, 4.32, 37.62], [-5.0, 1.46, 36.52], [-0.02, 2.94, 35.83], [-0.02, 5.7, 35.83], [-3.36, 4.31, 35.83], [-1.77, 1.48, 34.94], [-6.24, 4.33, 34.11], [-1.28, 5.67, 33.42], [-1.28, 3.0, 33.41], [-4.39, 1.43, 33.48], [-2.96, 4.35, 33.12]], "largest_force_eV_per_A": 0.034}, "notes_on_the_results": {"warnings": ["The comparison with measurements had no search of the whole zone, and took every spin–orbit shift from r²SCAN, so it doesn't test how the edges of Bi₂O₂Se are found here."]}, "run_times": ["structure search with the learned potential PET-MAD and D3 (93 atoms): 149 s on 16 vCPUs (Intel Xeon).", "r²SCAN+rVV10 potentials and edges of a bulk crystal in our DFT code, 2 runs (5 to 6 atoms): 5 to 6 s each on 16 vCPUs (AMD EPYC).", "HSE06 band edges of a bulk crystal in our DFT code, 2 runs (5 to 6 atoms): 6 to 15 s each on 16 vCPUs (AMD EPYC).", "r²SCAN+rVV10 relaxation of a slab in our DFT code, 3 runs (45 to 93 atoms): 49 to 312 s each on 16 vCPUs (AMD EPYC, Intel Xeon).", "r²SCAN+rVV10 single point of a slab in our DFT code, 3 runs (45 to 93 atoms): 23 to 139 s each on 16 vCPUs (AMD EPYC).", "HSE06 band edges of WSe₂, at listed points and over the zone, in our DFT code (6 atoms): 14 s on 16 vCPUs (AMD EPYC).", "HSE06 band edges of Bi₂O₂Se, at listed points and over the zone, in our DFT code (5 atoms): 14 s on 16 vCPUs (AMD EPYC).", "HSE06 band edges of Bi₂O₂Se over the zone, without and with spin–orbit coupling, each started from r²SCAN, in our DFT code (5 atoms): 34 s on 16 vCPUs (Intel Xeon)."]}